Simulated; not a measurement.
{"property": "segregation of a dopant, solute or vacancy to a planar fault", "host": "GaAs", "host_structure": "zinc-blende", "fault": "extrinsic stacking fault on (1 1 1)", "guest": "interstitial H, at a charge of +1", "series": ["Interstitials at the extrinsic stacking fault on (1 1 1) in zinc-blende GaAs"], "definition": "A segregation energy is that of the cell with the guest at a site, less that with it at the reference, 9.8 Å from the fault's middle. A negative one means that the fault binds the guest. The cell has a uniform background of opposite charge, and no free carriers. The record is for this charge alone, which needn't be the stable one. The fault is polar: in r²SCAN an electron's potential energy steps by +0.003 eV across it, as the height rises towards the cation face. So a positive guest lies 0.003 eV higher anywhere below the fault, until free carriers screen the step. Its energies are shifted to count from the crystal on the other side, with the repeated cell's own field taken out. Every method takes r²SCAN's step, so they agree more than they otherwise would. ", "method": "r²SCAN in VASP 6.6.1, with plane waves and PAW, in a fixed periodic cell of 168 sites, in which the faults lie 23 Å apart and the guest 13.9 Å from its images. The learned potential PET-MAD, which knows no charge, relaxed 28 starts, in the empty spheres and bonds near the fault and far from it. r²SCAN relaxed every atom from 15 starts, among them the potential's lowest forms, shaken and without symmetry. It took the PAW files As, Ga and H, and our own optimiser moved the atoms. Any Bader charges are critic2's, on VASP's grid, and any moments are within the PAW spheres. The plane waves had a cutoff of 350 eV, with Gaussian smearing of 0.01 eV, and energies are taken to zero width. The k-mesh was 2×2×1, shifted off Γ. Each final structure was run with and without spin, unless it had closed shells and a gap of over 0.4 eV, and the lower state kept. HSE06 and PBEsol repeated the main sites as single points on r²SCAN's structures, at 350 and 350 eV. The structures were scaled by 1.002 for PBEsol, which brings the pure host to that functional's own volume. HSE06 began from r²SCAN's spin, at the one k-point (¼, ¼, ¼) and with a coarser grid for the orbitals, and its energies add r²SCAN's change from those to its own mesh and grid. There is no spin–orbit coupling, and no vibration or temperature. Neighbours are listed out to 3.00 Å, or to 1.22 times the nearest one's distance if that is more. The clean fault's and the perfect crystal's values are from smaller cells, with their own meshes and cutoffs. VASP's warning BRMIX is harmless where it comes from starting a charged cell with neutral atoms' densities.", "known_errors": "No segregation energy has been checked against a measurement. Wider or longer cells moved ten guests' energies by 0.003 eV (3%) on average, and at most by 0.019. A search with about three times the starts, and harder shakes, changed one of 32 cases drawn at random by over 0.01 eV: an interstitial H, by 0.08. None of those guests had a lone pair. Any checks and tests that are quoted were made in another program, our DFT code, on like cells. On 33 cases in semiconductors, the two programs' segregation energies differed on average by 0.005 eV (2%) in r²SCAN and 0.004 (2%) in HSE06, and at most by 0.04 of 1.5 eV.", "segregation_energy_on_the_lowest_site_found_in_or_beside_the_fault_eV": {"r2SCAN": -0.055, "HSE06": -0.05, "PBEsol": -0.058}, "agreement": "The methods agree on the sign. They span 0.008, or 15% of their mean size.", "sites": [{"height_ang": 0.06, "segregation_energy_eV": {"r2SCAN": 0.01}, "r2SCAN": {"neighbours_ang": "1 As at 1.533, 1 Ga at 1.876", "bader_charge_e": -0.3, "gap_on_a_mesh_that_misses_the_band_edges_eV": 1.58}}, {"height_ang": 1.58, "segregation_energy_eV": {"r2SCAN": -0.016, "HSE06": -0.008, "PBEsol": -0.018}, "r2SCAN": {"neighbours_ang": "1 As at 1.539, 1 Ga at 1.861", "bader_charge_e": -0.3, "gap_on_a_mesh_that_misses_the_band_edges_eV": 1.46}}, {"height_ang": -1.68, "segregation_energy_eV": {"r2SCAN": -0.008}, "r2SCAN": {"neighbours_ang": "1 As at 1.533, 1 Ga at 1.874", "bader_charge_e": -0.3, "gap_on_a_mesh_that_misses_the_band_edges_eV": 1.45}}, {"height_ang": 3.37, "segregation_energy_eV": {"r2SCAN": -0.055, "HSE06": -0.05, "PBEsol": -0.058}, "r2SCAN": {"neighbours_ang": "1 As at 1.540, 1 Ga at 1.869", "bader_charge_e": -0.3, "gap_on_a_mesh_that_misses_the_band_edges_eV": 1.48}}, {"height_ang": 4.87, "segregation_energy_eV": {"r2SCAN": -0.006}, "r2SCAN": {"neighbours_ang": "1 As at 1.533, 1 Ga at 1.873", "bader_charge_e": -0.3, "gap_on_a_mesh_that_misses_the_band_edges_eV": 1.42}}, {"height_ang": -5.89, "segregation_energy_eV": {"r2SCAN": 0.491}, "r2SCAN": {"neighbours_ang": "1 As at 1.524, 1 Ga at 2.562, 1 Ga at 2.613, 1 Ga at 2.618, 1 As at 2.794, 2 As at 2.844", "bader_charge_e": -0.2, "gap_on_a_mesh_that_misses_the_band_edges_eV": 1.19}}, {"height_ang": 8.19, "segregation_energy_eV": {"r2SCAN": 0.003}, "r2SCAN": {"neighbours_ang": "1 As at 1.537, 1 Ga at 1.860", "bader_charge_e": -0.3, "gap_on_a_mesh_that_misses_the_band_edges_eV": 1.46}}, {"height_ang": -9.26, "segregation_energy_eV": {"r2SCAN": 0.516}, "r2SCAN": {"neighbours_ang": "1 As at 1.524, 1 Ga at 2.519, 2 Ga at 2.623, 1 As at 2.768, 2 As at 2.873", "bader_charge_e": -0.2, "gap_on_a_mesh_that_misses_the_band_edges_eV": 1.15}}, {"height_ang": -9.76, "role": "the reference", "stands_at_eV": 0.003, "r2SCAN": {"neighbours_ang": "1 As at 1.536, 1 Ga at 1.862", "bader_charge_e": -0.3, "gap_on_a_mesh_that_misses_the_band_edges_eV": 1.44}}], "clean_fault_r2SCAN": {"energy_mJ_per_m2": 49.5, "expansion_along_the_normal_ang": 0.04, "volume_for_each_site_ang3": 22.85}, "perfect_crystal_r2SCAN": {"space_group": "F-43m (216)", "unstrained_cell_to_which_the_indices_refer": {"a_ang": 5.672, "b_ang": 5.672, "c_ang": 5.672, "alpha": 90.0, "beta": 90.0, "gamma": 90.0}, "bulk_modulus_at_fixed_shape_and_sites_GPa": 74, "unstrained_gap_on_its_own_denser_mesh_eV": 0.98}, "structures_r2SCAN": {"about": "The atoms are those nearest the guest, in Å from it, with z along the fault's normal.", "cell_ang": [[12.032, -6.947, 0.0], [0.0, 13.893, 0.0], [0.0, 0.0, 22.962]], "at_a_height_of_3.37_ang": ["H 0.000 0.000 0.000", "As -0.003 -0.006 1.540", "Ga -0.005 -0.010 -1.869", "Ga -0.003 2.414 2.044", "Ga 2.092 -1.218 2.042", "Ga -2.098 -1.218 2.042", "As -0.004 2.375 -2.195", "As 2.061 -1.201 -2.194", "As -2.069 -1.201 -2.195", "As 2.012 3.471 1.150", "As -2.018 3.471 1.150", "As 4.017 -0.003 1.150", "As -4.024 -0.003 1.150", "As 2.002 -3.493 1.150", "As -2.009 -3.493 1.150", "Ga 2.029 3.470 -1.319", "Ga -2.038 3.470 -1.319", "Ga 4.026 0.012 -1.319", "Ga -4.034 0.013 -1.319", "Ga 1.992 -3.510 -1.319", "Ga -2.000 -3.510 -1.318"], "at_the_reference": ["H 0.000 0.000 0.000", "As -0.055 0.009 1.535", "Ga -0.065 0.011 -1.861", "Ga 2.037 -1.200 2.048", "Ga -0.058 2.430 2.040", "As 2.000 1.201 -2.183", "Ga -2.152 -1.200 2.033", "As -0.062 -2.373 -2.183", "As -2.126 1.202 -2.181", "As 3.958 0.014 1.147", "As 1.945 -3.472 1.147", "As 1.955 3.488 1.146", "Ga 3.966 -0.017 -1.309", "Ga 1.977 -3.464 -1.309", "As -2.064 -3.475 1.144", "Ga 1.930 3.512 -1.310", "As -2.073 3.487 1.146", "As -4.079 0.015 1.145", "Ga -2.098 -3.466 -1.312", "Ga -2.051 3.514 -1.310", "Ga -4.091 -0.018 -1.311"]}, "run_times": ["r²SCAN relaxation of the perfect crystal, in VASP (2 atoms): 119 s on 16 vCPUs (AMD EPYC).", "r²SCAN relaxation of a fault, with single points of it and of the perfect crystal, in VASP, 2 runs (14 to 32 atoms): 444 to 1,032 s each on 32 vCPUs (AMD EPYC).", "a search of a guest's sites and forms on the learned potential PET-MAD (168 atoms): 334 s on 16 vCPUs (AMD EPYC).", "r²SCAN runs of the wide cell without a guest, in VASP, 2 runs (168 atoms): 497 to 2,397 s each on 32 vCPUs (AMD EPYC).", "r²SCAN relaxation and single point of a guest at one site, in VASP, 15 runs (169 atoms): 1,189 to 6,294 s each on 32 vCPUs (AMD EPYC, Intel Xeon).", "HSE06 single points on r²SCAN's structures, in VASP, 3 runs (169 atoms): 1,649 to 2,568 s each on 32 vCPUs (AMD EPYC).", "PBEsol search for the perfect crystal's volume, in VASP (2 atoms): 22 s on 16 vCPUs (Intel Xeon).", "PBEsol single points on r²SCAN's structures, in VASP, 3 runs (169 atoms): 211 to 366 s each on 32 vCPUs (AMD EPYC)."]}